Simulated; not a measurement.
{"material": "F-43m CdSe(110) on R-3m CuAlO₂(01-12)", "family": "junctions of semiconductors and insulators", "design": {"substrate": "CuAlO2", "film": "CdSe F-43m", "fit": 1}, "method": "One abrupt interface between two stoichiometric slabs in vacuum, at 0 K, with the film strained to the substrate. Indices are on the axes of each space group's standard setting. Each crystal was relaxed beforehand in r²SCAN+rVV10 in VASP. The learned potential PET-MAD ranked its faces and endings, and with D3 chose the arrangement, and but for magnetic metals and some other magnets set the film's thinning and inner displacements and each slab's far face, which DFT holds as they are. r²SCAN+rVV10 in our DFT code (PAW, 480 eV, dipole correction) relaxed up to 6 Å on each side of the interface, and the same atoms of each slab alone, for up to three pairs of endings. The values are those of the pair with the highest work of separation less the cost of its two cuts, which is the potential's less what the bare slabs gain in DFT. Band edges are those of the unstrained bulk crystals in HSE06, plus any spin–orbit shift from r²SCAN in VASP, lined up by the atoms' potentials in each slab's middle, and followed to the interface along any field there.", "check_against_measurements": {"summary": "The valence offsets were compared with published measurements on 103 pairs, whatever face was measured, and the conduction offsets on 40, many of them derived from measured gaps. They were 0.91 and 0.93 eV off (root mean square). Half of the valence offsets were within 0.38 eV, but 19 missed by over 1 eV, and the worst by 3.9 eV. Sorted afterwards, those with a face that is said to be made neutral by a partly filled plane, or with a warning of a field, did no better than predicting no change, and those with a gap of over 6 eV were about 1.2 eV off. The work and the dipole are unchecked. About a fifth of the library was added after this comparison: most of its magnets, ordered alloys and semimetals, every crystal of over 24 atoms, and those with Pr, Nd or a noble gas.", "properties": {"valence offset": {"bar": "missed, with a mean error in a change of 0.92 eV, against a bar of 0.35 and 1.76 for predicting no change", "least_change_taken_as_resolved": "0.95 eV"}, "conduction offset": {"bar": "missed, with a mean error in a change of 0.70 eV, against a bar of 0.35 and 1.42 for predicting no change", "least_change_taken_as_resolved": "0.95 eV"}}}, "known_limit": "Our DFT code often warns that a k-mesh, which is shifted off Γ, lacks the crystal's symmetry. For 107 bulk crystals with that warning, the HSE06 gaps were within 0.1 eV of VASP's. Its effect on the slabs is untested.", "warnings": ["Nothing tests how far the two crystals would react in time, or whether this interface could be grown. Other faces, endings or oxygen contents can give very different values."], "substrate": {"formula": "CuAlO2", "space_group": "R-3m", "lattice_lengths_A": [2.834, 2.834, 16.945], "face": "(01-12)", "cells_in_the_ending": 1, "outer_planes_before_relaxing": "O, CuAl at 0.5 Å, O at 1.0 Å, O at 2.4 Å", "on_the_relaxed_bare_face": "each element's outermost atom lies at a depth of 0.0 Å for O, 0.5 Å for Cu and 0.6 Å for Al", "hse06_gap_eV": 3.5, "r2scan_rvv10_gap_without_spin_orbit_coupling_eV": 2.24, "spin_orbit_coupling_included": true, "bare_ionisation_energy_eV": 5.93, "bare_electron_affinity_eV": 2.43}, "film": {"formula": "CdSe", "space_group": "F-43m", "lattice_lengths_A": [6.111, 6.111, 6.111], "face": "(110)", "cells_in_the_ending": 1, "outer_planes_before_relaxing": "CdSe, CdSe at 2.2 Å", "on_the_relaxed_bare_face": "each element's outermost atom lies at a depth of 0.0 Å for Se and 0.8 Å for Cd", "note": "The lattice lengths are the unstrained crystal's, and the bare levels the strained film's.", "hse06_gap_eV": 1.39, "r2scan_rvv10_gap_without_spin_orbit_coupling_eV": 1.01, "spin_orbit_coupling_included": true, "bare_ionisation_energy_eV": 6.14, "bare_electron_affinity_eV": 4.75}, "fit": "2 cells of CdSe(110) on 3 of CuAlO₂(01-12), with [001] along [01-1-1], in 50.0 Å² and 140 atoms; the film is strained by −1.6% and −3.8% in the plane and +3.1% along its normal", "values": {"valence_offset_eV": 0.34, "conduction_offset_eV": -1.77, "work_of_separation_J_per_m2": 0.75, "shortest_distance_across_A": 2.43, "interface_dipole_eV": 0.55, "alignment": "straddling (type I), with the lower conduction edge in CdSe and the higher valence edge in CdSe"}, "standard_errors": {}, "definitions": {"valence_offset_eV": "The film's valence edge less the substrate's.", "conduction_offset_eV": "The film's conduction edge less the substrate's.", "work_of_separation_J_per_m2": "The energy to part the interface into two relaxed slabs, with the film still strained.", "shortest_distance_across_A": "The shortest distance between an atom of the substrate and one of the film.", "interface_dipole_eV": "How far joining raises the film's levels against the substrate's, from where a common vacuum level puts them."}, "search": ["the learned potential PET-MAD, with D3's dispersion, relaxed 32 placings, and has a work of separation of 0.74 J/m² for this one", "CuAlO₂ ends, before relaxing and in one cell of its face, in O, CuAl at 0.5 Å, O at 1.0 Å, O at 2.4 Å", "CdSe ends, before relaxing and in one cell of its face, in CdSe, CdSe at 2.2 Å"], "other_endings": [], "bonding": "shortest distance across 2.43 Å (Cd–O, the film's atom first); contacts within 1.17 times their covalent radii and 0.7 Å of both atoms' shortest: Cd–O 2.0 per nm² at 2.43 Å, Cd–Cu 6.0 per nm² at 2.72–2.83 Å, Se–Cu 4.0 per nm² at 2.90 Å", "structure": {"cell_A": [[0.0, 5.881, 0.0], [-8.503, 0.0, 0.0], [0.0, 0.0, 56.0]], "symbols": "O Cu Al O O Cu Al O O Cu Al O O Cu Al O O Cu Al O O Cu Al O O Cu Al O O Cu Al O O Cu Al O O Cu Al O O Cu Al O O Cu Al O O Cu Al O O Cu Al O O Cu Al O O Cu Al O O Cu Al O O Cu Al O O Cu Al O O Cu Al O O Cu Al O O Cu Al O O Cu Al O O Cu Al O Cd Se Cd Se Cd Se Cd Se Cd Se Cd Se Cd Se Cd Se Cd Se Cd Se Cd Se Cd Se Cd Se Cd Se Cd Se Cd Se Cd Se Cd Se Cd Se Cd Se Cd Se Cd Se", "substrate_atoms": 96, "positions_from_the_learned_potential_A": [[-4.25, 2.82, 7.07], [-4.25, 1.03, 7.56], [-5.67, 3.79, 7.64], [-4.25, 5.09, 7.98], [-5.67, 3.54, 9.47], [-5.67, 1.75, 9.94], [-4.25, 4.71, 9.91], [-5.67, 5.85, 10.42], [-4.25, 4.25, 11.77], [-4.25, 2.47, 12.28], [-5.67, 5.41, 12.28], [-4.25, 0.68, 12.8], [-5.67, 4.94, 14.12], [-5.67, 3.15, 14.63], [-4.25, 0.21, 14.63], [-5.67, 1.36, 15.15], [-4.25, 5.62, 16.47], [-4.25, 3.83, 16.99], [-5.67, 0.89, 16.99], [-4.25, 2.04, 17.51], [-5.67, 0.42, 18.83], [-5.67, 4.51, 19.35], [-4.25, 1.57, 19.35], [-5.66, 2.73, 19.86], [-4.25, 1.11, 21.2], [-4.24, 5.22, 21.73], [-5.66, 2.28, 21.7], [-4.24, 3.43, 22.24], [-5.71, 1.84, 23.54], [-5.68, 0.01, 24.04], [-4.28, 3.02, 24.12], [-5.7, 4.09, 24.6], [-1.42, 2.82, 7.07], [-1.42, 1.03, 7.56], [-2.83, 3.79, 7.64], [-1.42, 5.09, 7.98], [-2.84, 3.54, 9.47], [-2.83, 1.75, 9.94], [-1.42, 4.71, 9.91], [-2.83, 5.85, 10.42], [-1.42, 4.25, 11.77], [-1.42, 2.47, 12.28], [-2.83, 5.41, 12.28], [-1.42, 0.68, 12.8], [-2.83, 4.94, 14.12], [-2.83, 3.15, 14.63], [-1.42, 0.21, 14.63], [-2.83, 1.36, 15.15], [-1.42, 5.62, 16.47], [-1.42, 3.83, 16.99], [-2.83, 0.89, 16.99], [-1.42, 2.04, 17.51], [-2.83, 0.42, 18.83], [-2.83, 4.51, 19.35], [-1.42, 1.57, 19.35], [-2.83, 2.73, 19.88], [-1.42, 1.12, 21.2], [-1.42, 5.22, 21.73], [-2.83, 2.28, 21.74], [-1.42, 3.43, 22.23], [-2.83, 1.81, 23.62], [-2.83, 5.84, 23.98], [-1.39, 3.02, 24.12], [-2.83, 4.07, 24.69], [-7.09, 2.82, 7.07], [-7.09, 1.03, 7.56], [-0.0, 3.79, 7.64], [-7.09, 5.09, 7.98], [-0.0, 3.54, 9.47], [-8.5, 1.75, 9.94], [-7.09, 4.71, 9.91], [-0.0, 5.85, 10.42], [-7.09, 4.25, 11.77], [-7.09, 2.47, 12.28], [0.0, 5.41, 12.28], [-7.09, 0.68, 12.8], [-8.5, 4.94, 14.12], [0.0, 3.15, 14.63], [-7.09, 0.21, 14.63], [0.0, 1.36, 15.15], [-7.09, 5.62, 16.47], [-7.09, 3.83, 16.99], [-8.5, 0.89, 16.99], [-7.09, 2.04, 17.51], [0.0, 0.42, 18.83], [0.0, 4.51, 19.35], [-7.09, 1.57, 19.35], [-0.01, 2.73, 19.86], [-7.09, 1.13, 21.18], [-7.08, 5.24, 21.67], [-0.01, 2.28, 21.7], [-7.09, 3.45, 22.14], [-8.46, 1.84, 23.54], [-8.49, 0.01, 24.04], [-7.09, 3.12, 23.95], [-8.48, 4.09, 24.59], [-7.08, 0.16, 48.17], [-0.7, 1.39, 48.93], [-0.71, 2.62, 46.62], [-7.08, 4.16, 46.41], [-7.08, 5.61, 44.21], [-0.7, 1.27, 44.31], [-0.71, 2.62, 42.05], [-7.08, 4.15, 42.05], [-7.08, 5.56, 39.82], [-0.71, 1.21, 39.82], [-0.71, 2.62, 37.59], [-7.08, 4.15, 37.59], [-7.08, 5.56, 35.37], [-0.71, 1.21, 35.37], [-0.71, 2.62, 33.14], [-7.08, 4.15, 33.14], [-7.08, 5.49, 30.87], [-0.67, 1.2, 30.92], [-0.69, 2.58, 28.69], [-7.09, 4.16, 28.58], [-7.08, 5.77, 26.52], [-0.85, 1.32, 26.41], [-2.83, 0.16, 48.17], [-4.96, 1.39, 48.93], [-4.96, 2.62, 46.62], [-2.83, 4.16, 46.41], [-2.83, 5.61, 44.21], [-4.96, 1.27, 44.31], [-4.96, 2.62, 42.05], [-2.83, 4.15, 42.05], [-2.83, 5.56, 39.82], [-4.96, 1.21, 39.82], [-4.96, 2.62, 37.59], [-2.83, 4.15, 37.59], [-2.83, 5.56, 35.37], [-4.96, 1.21, 35.37], [-4.96, 2.62, 33.14], [-2.83, 4.15, 33.14], [-2.83, 5.62, 30.96], [-5.0, 1.2, 30.92], [-4.98, 2.58, 28.69], [-2.84, 4.08, 28.83], [-2.83, 5.47, 26.69], [-4.82, 1.32, 26.41]], "relaxed_positions_A": [[-4.25, 2.82, 7.07], [-4.25, 1.03, 7.56], [-5.67, 3.79, 7.64], [-4.25, 5.09, 7.98], [-5.67, 3.54, 9.47], [-5.67, 1.75, 9.94], [-4.25, 4.71, 9.91], [-5.67, 5.85, 10.42], [-4.25, 4.25, 11.77], [-4.25, 2.47, 12.28], [-5.67, 5.41, 12.28], [-4.25, 0.68, 12.8], [-5.67, 4.94, 14.12], [-5.67, 3.15, 14.63], [-4.25, 0.21, 14.63], [-5.67, 1.36, 15.15], [-4.25, 5.62, 16.47], [-4.25, 3.83, 16.99], [-5.67, 0.89, 16.99], [-4.25, 2.04, 17.51], [-5.67, 0.42, 18.83], [-5.67, 4.51, 19.35], [-4.25, 1.57, 19.35], [-5.66, 2.73, 19.86], [-4.25, 1.11, 21.2], [-4.25, 5.21, 21.72], [-5.66, 2.27, 21.7], [-4.24, 3.42, 22.24], [-5.7, 1.82, 23.54], [-5.69, -0.02, 24.0], [-4.28, 3.0, 24.1], [-5.7, 4.08, 24.6], [-1.42, 2.82, 7.07], [-1.42, 1.03, 7.56], [-2.83, 3.79, 7.64], [-1.42, 5.09, 7.98], [-2.84, 3.54, 9.47], [-2.83, 1.75, 9.94], [-1.42, 4.71, 9.91], [-2.83, 5.85, 10.42], [-1.42, 4.25, 11.77], [-1.42, 2.47, 12.28], [-2.83, 5.41, 12.28], [-1.42, 0.68, 12.8], [-2.83, 4.94, 14.12], [-2.83, 3.15, 14.63], [-1.42, 0.21, 14.63], [-2.83, 1.36, 15.15], [-1.42, 5.62, 16.47], [-1.42, 3.83, 16.99], [-2.83, 0.89, 16.99], [-1.42, 2.04, 17.51], [-2.83, 0.42, 18.83], [-2.83, 4.51, 19.35], [-1.42, 1.57, 19.35], [-2.83, 2.73, 19.88], [-1.42, 1.11, 21.2], [-1.42, 5.21, 21.72], [-2.83, 2.27, 21.74], [-1.42, 3.42, 22.24], [-2.83, 1.8, 23.62], [-2.83, 5.82, 23.96], [-1.39, 3.0, 24.1], [-2.83, 4.05, 24.68], [-7.09, 2.82, 7.07], [-7.09, 1.03, 7.56], [-0.0, 3.79, 7.64], [-7.09, 5.09, 7.98], [-0.0, 3.54, 9.47], [-8.5, 1.75, 9.94], [-7.09, 4.71, 9.91], [-0.0, 5.85, 10.42], [-7.09, 4.25, 11.77], [-7.09, 2.47, 12.28], [0.0, 5.41, 12.28], [-7.09, 0.68, 12.8], [-8.5, 4.94, 14.12], [0.0, 3.15, 14.63], [-7.09, 0.21, 14.63], [0.0, 1.36, 15.15], [-7.09, 5.62, 16.47], [-7.09, 3.83, 16.99], [-8.5, 0.89, 16.99], [-7.09, 2.04, 17.51], [0.0, 0.42, 18.83], [0.0, 4.51, 19.35], [-7.09, 1.57, 19.35], [-0.01, 2.73, 19.86], [-7.09, 1.13, 21.18], [-7.09, 5.23, 21.67], [-0.01, 2.27, 21.7], [-7.09, 3.45, 22.14], [-8.47, 1.82, 23.54], [-8.48, -0.02, 24.0], [-7.09, 3.1, 23.95], [-8.48, 4.08, 24.6], [-7.08, 0.16, 48.19], [-0.71, 1.39, 48.95], [-0.71, 2.62, 46.64], [-7.08, 4.16, 46.43], [-7.08, 5.61, 44.23], [-0.7, 1.27, 44.33], [-0.71, 2.62, 42.06], [-7.08, 4.16, 42.06], [-7.08, 5.56, 39.84], [-0.71, 1.22, 39.84], [-0.71, 2.62, 37.61], [-7.08, 4.16, 37.61], [-7.08, 5.56, 35.38], [-0.71, 1.22, 35.38], [-0.71, 2.62, 33.16], [-7.08, 4.16, 33.16], [-7.08, 5.49, 30.88], [-0.67, 1.21, 30.95], [-0.69, 2.58, 28.7], [-7.09, 4.17, 28.6], [-7.08, 5.73, 26.46], [-0.84, 1.3, 26.43], [-2.83, 0.16, 48.19], [-4.96, 1.39, 48.95], [-4.96, 2.62, 46.64], [-2.83, 4.16, 46.43], [-2.83, 5.61, 44.23], [-4.96, 1.27, 44.33], [-4.96, 2.62, 42.06], [-2.83, 4.16, 42.06], [-2.83, 5.56, 39.84], [-4.96, 1.22, 39.84], [-4.96, 2.62, 37.61], [-2.83, 4.16, 37.61], [-2.83, 5.56, 35.38], [-4.96, 1.22, 35.38], [-4.96, 2.62, 33.16], [-2.83, 4.16, 33.16], [-2.83, 5.62, 30.96], [-5.0, 1.21, 30.95], [-4.98, 2.58, 28.7], [-2.83, 4.08, 28.84], [-2.83, 5.46, 26.66], [-4.83, 1.3, 26.43]], "largest_force_eV_per_A": 0.057}, "run_times": ["structure search with the learned potential PET-MAD and D3 (140 atoms): 227 s on 16 vCPUs (Intel Xeon).", "r²SCAN+rVV10 potentials and edges of a bulk crystal in our DFT code, 2 runs (2 to 4 atoms): 5 to 6 s each on 16 vCPUs (AMD EPYC, Intel Xeon).", "HSE06 band edges of a bulk crystal in our DFT code, 2 runs (2 to 4 atoms): 6 to 11 s each on 16 vCPUs (AMD EPYC, Intel Xeon).", "r²SCAN+rVV10 relaxation of a slab in our DFT code, 3 runs (44 to 140 atoms): 36 to 344 s each on 16 vCPUs (AMD EPYC, Intel Xeon).", "r²SCAN+rVV10 single point of a slab in our DFT code, 3 runs (44 to 140 atoms): 50 to 248 s each on 16 vCPUs (Intel Xeon)."]}